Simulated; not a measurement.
{"series": "Selective deposition: each precursor on a layer of Si(nPr)Cl₃ [trichloro(propyl)silane] on bare Cu(111)", "what_changes": "the precursor", "about": "These values are gathered from the members' own records, and the series may have further members that aren't given here. A pair of members is compared in the methods that have both. The methods disagree on it if two put it in opposite orders, each by more than any stated margin, and it's otherwise too close to tell if one is within that margin. Signs are counted likewise. A percentage is null where the mean size is within the margin. Agreement between methods doesn't show that they're right.", "quantities": [{"quantity": "the whole precursor's adsorption energy on the full layer, in eV", "methods_and_checks": ["Plane-wave PAW DFT on slabs in the DFT code. Learned potentials proposed the structures, r²SCAN+rVV10 converged them, and any other method is a single point on those. Energies have no zero-point terms. Each member has the fastest of its searched reactions, by transition-state theory at 250 °C and 10 Pa, so the sort can change along the series. A product can fall back until its by-product leaves, or until a further step uses it up, which is assumed to take a second. An H atom that splits off an arriving molecule on a metal is assumed not to return. The layer is one packing in a small periodic cell, on an ideal slab, and a missing molecule repeats in every cell. A real layer has a range of gaps, and boundaries and dirt, and can spread aside to make room. A co-reactant can also change it, as by hydrolysing a silane's remaining ligands. So these numbers don't say whether a real film grows. No barrier in a layer has been checked against a measurement. Forty cases on layers were searched again, from another seed and with twice the effort. In r²SCAN+rVV10, 76 bound states moved by 0.06 eV on average (5% of the binding), and three were lower by 0.2 to 0.9 eV. 126 reactions' tops moved by 0.15 eV (13% of their mean distance from the gas's level): 12 were lower by 0.2 to 1.3 eV, and 14 higher by 0.2 to 1.0. So the fastest rate at 250 °C moved over a hundredfold on 17 of 75 faces. Both searches share their potentials and their rules for sites, and can miss the same path. These are calculated steps on ideal slabs, and no forecast of whether or where a film grows, even where the methods agree. A rule that we built on such steps called 22 of 50 published cases of selective deposition rightly (44%), where always saying “no selectivity” gets 25."], "members": [{"member": "Hf(NMe₂)₄ [tetrakis(dimethylamido)hafnium]", "r²SCAN+rVV10": -0.74, "rev-vdW-DF2": -0.64, "optB88-vdW": -0.93}, {"member": "HfCl₄ [hafnium tetrachloride]", "r²SCAN+rVV10": -0.45, "rev-vdW-DF2": -0.4, "optB88-vdW": -0.58}, {"member": "HfCp(NMe₂)₃ [(cyclopentadienyl)tris(dimethylamido)hafnium]", "r²SCAN+rVV10": -0.85, "rev-vdW-DF2": -0.75, "optB88-vdW": -1.06}, {"member": "Ru(EtCp)₂ [bis(ethylcyclopentadienyl)ruthenium]", "r²SCAN+rVV10": -0.85, "rev-vdW-DF2": -0.79, "optB88-vdW": -1.1}, {"member": "Ru(tmm)(CO)₃ [tricarbonyl(trimethylenemethane)ruthenium]", "r²SCAN+rVV10": -0.56, "rev-vdW-DF2": -0.47, "optB88-vdW": -0.68}, {"member": "RuO₄ [ruthenium tetroxide]", "note": "It binds more strongly beyond a barrier to its entry.", "r²SCAN+rVV10": -0.69, "rev-vdW-DF2": -0.53, "optB88-vdW": -0.68}], "agreement": {"margin": 0.1, "all methods": {"on_each_member's_sign": {"agree": 6, "disagree": 0}, "on_each_pair's_order": {"agree": 10, "disagree": 0, "too_close_to_tell": 5}}, "rev-vdW-DF2 against r²SCAN+rVV10": {"on_each_member's_sign": {"agree": 6, "disagree": 0}, "on_each_pair's_order": {"agree": 11, "disagree": 0, "too_close_to_tell": 4}, "mean_difference": 0.0933, "mean_absolute_difference_as_percent_of_the_mean_size": 13.5, "mean_absolute_difference_in_changes_between_members_as_percent_of_their_mean_size": 23.3}, "optB88-vdW against r²SCAN+rVV10": {"on_each_member's_sign": {"agree": 6, "disagree": 0}, "on_each_pair's_order": {"agree": 10, "disagree": 0, "too_close_to_tell": 5}, "mean_difference": -0.148, "mean_absolute_difference_as_percent_of_the_mean_size": 22.0, "mean_absolute_difference_in_changes_between_members_as_percent_of_their_mean_size": 55.8}}}, {"quantity": "the energy of the fastest reaction's top on the full layer, from the reactants, in eV", "methods_and_checks": ["Plane-wave PAW DFT on slabs in the DFT code. Learned potentials proposed the structures, r²SCAN+rVV10 converged them, and any other method is a single point on those. Energies have no zero-point terms. Each member has the fastest of its searched reactions, by transition-state theory at 250 °C and 10 Pa, so the sort can change along the series. A product can fall back until its by-product leaves, or until a further step uses it up, which is assumed to take a second. An H atom that splits off an arriving molecule on a metal is assumed not to return. The layer is one packing in a small periodic cell, on an ideal slab, and a missing molecule repeats in every cell. A real layer has a range of gaps, and boundaries and dirt, and can spread aside to make room. A co-reactant can also change it, as by hydrolysing a silane's remaining ligands. So these numbers don't say whether a real film grows. No barrier in a layer has been checked against a measurement. Forty cases on layers were searched again, from another seed and with twice the effort. In r²SCAN+rVV10, 76 bound states moved by 0.06 eV on average (5% of the binding), and three were lower by 0.2 to 0.9 eV. 126 reactions' tops moved by 0.15 eV (13% of their mean distance from the gas's level): 12 were lower by 0.2 to 1.3 eV, and 14 higher by 0.2 to 1.0. So the fastest rate at 250 °C moved over a hundredfold on 17 of 75 faces. Both searches share their potentials and their rules for sites, and can miss the same path. These are calculated steps on ideal slabs, and no forecast of whether or where a film grows, even where the methods agree. A rule that we built on such steps called 22 of 50 published cases of selective deposition rightly (44%), where always saying “no selectivity” gets 25."], "members": [{"member": "Hf(NMe₂)₄ [tetrakis(dimethylamido)hafnium]", "note": "Hf(NMe₂)₄ → C₈H₂₃HfN₄* + H*, by C–H scission. Somewhere on its path inhibitors have moved across the face, with no barrier calculated for that.", "r²SCAN+rVV10": -0.28, "rev-vdW-DF2": -0.25, "optB88-vdW": -0.68}, {"member": "HfCl₄ [hafnium tetrachloride]", "note": "The products of scission of its Hf–Cl bond didn't keep their bonds as DFT relaxed them. The products of an attack at the Cl that anchors the inhibitor, with a ligand going to the face's Cu didn't keep their bonds as DFT relaxed them."}, {"member": "HfCp(NMe₂)₃ [(cyclopentadienyl)tris(dimethylamido)hafnium]", "note": "HfCp(NMe₂)₃ → C₁₁H₂₂HfN₃* + H*, by C–H scission. Its product has a HfC₁₁H₂₂N₃ with no bond to the face or the layer. Whether that would stay wasn't calculated. Somewhere on its path inhibitors have moved across the face, with no barrier calculated for that.", "r²SCAN+rVV10": 0.06, "rev-vdW-DF2": 0.12, "optB88-vdW": -0.29}, {"member": "Ru(EtCp)₂ [bis(ethylcyclopentadienyl)ruthenium]", "note": "Ru(EtCp)₂ → C₁₄H₁₇Ru* + H*, by C–H scission. Somewhere on its path inhibitors have moved across the face, with no barrier calculated for that.", "r²SCAN+rVV10": 0.65, "rev-vdW-DF2": 0.72, "optB88-vdW": 0.39}, {"member": "Ru(tmm)(CO)₃ [tricarbonyl(trimethylenemethane)ruthenium]", "note": "Ru(tmm)(CO)₃ → Ru(tmm)(CO)₂* + CO*. Somewhere on its path inhibitors have moved across the face, with no barrier calculated for that.", "r²SCAN+rVV10": 1.42, "rev-vdW-DF2": 1.69, "optB88-vdW": 1.51}, {"member": "RuO₄ [ruthenium tetroxide]", "note": "RuO₄ → RuO₄*, between the inhibitors. Its top is a constrained structure, and no saddle. Somewhere on its path inhibitors have moved across the face, with no barrier calculated for that.", "r²SCAN+rVV10": -0.43, "rev-vdW-DF2": -0.22, "optB88-vdW": -0.41}], "agreement": {"margin": 0.1, "all methods": {"on_each_member's_sign": {"agree": 4, "disagree": 1}, "on_each_pair's_order": {"agree": 9, "disagree": 1}}, "rev-vdW-DF2 against r²SCAN+rVV10": {"on_each_member's_sign": {"agree": 4, "disagree": 0, "too_close_to_tell": 1}, "on_each_pair's_order": {"agree": 9, "disagree": 0, "too_close_to_tell": 1}, "mean_difference": 0.128, "mean_absolute_difference_as_percent_of_the_mean_size": 22.5, "mean_absolute_difference_in_changes_between_members_as_percent_of_their_mean_size": 13.6}, "optB88-vdW against r²SCAN+rVV10": {"on_each_member's_sign": {"agree": 4, "disagree": 0, "too_close_to_tell": 1}, "on_each_pair's_order": {"agree": 9, "disagree": 1}, "mean_difference": -0.18, "mean_absolute_difference_as_percent_of_the_mean_size": 39.4, "mean_absolute_difference_in_changes_between_members_as_percent_of_their_mean_size": 29.2}}}, {"quantity": "the whole precursor's adsorption energy on the layer with one molecule missing, in eV", "methods_and_checks": ["Plane-wave PAW DFT on slabs in the DFT code. Learned potentials proposed the structures, r²SCAN+rVV10 converged them, and any other method is a single point on those. Energies have no zero-point terms. Each member has the fastest of its searched reactions, by transition-state theory at 250 °C and 10 Pa, so the sort can change along the series. A product can fall back until its by-product leaves, or until a further step uses it up, which is assumed to take a second. An H atom that splits off an arriving molecule on a metal is assumed not to return. The layer is one packing in a small periodic cell, on an ideal slab, and a missing molecule repeats in every cell. A real layer has a range of gaps, and boundaries and dirt, and can spread aside to make room. A co-reactant can also change it, as by hydrolysing a silane's remaining ligands. So these numbers don't say whether a real film grows. No barrier in a layer has been checked against a measurement. Forty cases on layers were searched again, from another seed and with twice the effort. In r²SCAN+rVV10, 76 bound states moved by 0.06 eV on average (5% of the binding), and three were lower by 0.2 to 0.9 eV. 126 reactions' tops moved by 0.15 eV (13% of their mean distance from the gas's level): 12 were lower by 0.2 to 1.3 eV, and 14 higher by 0.2 to 1.0. So the fastest rate at 250 °C moved over a hundredfold on 17 of 75 faces. Both searches share their potentials and their rules for sites, and can miss the same path. These are calculated steps on ideal slabs, and no forecast of whether or where a film grows, even where the methods agree. A rule that we built on such steps called 22 of 50 published cases of selective deposition rightly (44%), where always saying “no selectivity” gets 25."], "members": [{"member": "Hf(NMe₂)₄ [tetrakis(dimethylamido)hafnium]", "r²SCAN+rVV10": -1.25, "rev-vdW-DF2": -1.11, "optB88-vdW": -1.54}, {"member": "HfCl₄ [hafnium tetrachloride]", "r²SCAN+rVV10": -1.51, "rev-vdW-DF2": -1.1, "optB88-vdW": -1.25}, {"member": "HfCp(NMe₂)₃ [(cyclopentadienyl)tris(dimethylamido)hafnium]", "r²SCAN+rVV10": -1.52, "rev-vdW-DF2": -1.3, "optB88-vdW": -1.68}, {"member": "Ru(EtCp)₂ [bis(ethylcyclopentadienyl)ruthenium]", "r²SCAN+rVV10": -1.28, "rev-vdW-DF2": -1.07, "optB88-vdW": -1.39}, {"member": "Ru(tmm)(CO)₃ [tricarbonyl(trimethylenemethane)ruthenium]", "r²SCAN+rVV10": -1.22, "rev-vdW-DF2": -0.57, "optB88-vdW": -0.64}, {"member": "RuO₄ [ruthenium tetroxide]", "r²SCAN+rVV10": -3.63, "rev-vdW-DF2": -2.57, "optB88-vdW": -2.74}], "agreement": {"margin": 0.1, "all methods": {"on_each_member's_sign": {"agree": 6, "disagree": 0}, "on_each_pair's_order": {"agree": 9, "disagree": 2, "too_close_to_tell": 4}}, "rev-vdW-DF2 against r²SCAN+rVV10": {"on_each_member's_sign": {"agree": 6, "disagree": 0}, "on_each_pair's_order": {"agree": 9, "disagree": 0, "too_close_to_tell": 6}, "mean_difference": 0.448, "mean_absolute_difference_as_percent_of_the_mean_size": 25.8, "mean_absolute_difference_in_changes_between_members_as_percent_of_their_mean_size": 46.7}, "optB88-vdW against r²SCAN+rVV10": {"on_each_member's_sign": {"agree": 6, "disagree": 0}, "on_each_pair's_order": {"agree": 9, "disagree": 2, "too_close_to_tell": 4}, "mean_difference": 0.195, "mean_absolute_difference_as_percent_of_the_mean_size": 22.0, "mean_absolute_difference_in_changes_between_members_as_percent_of_their_mean_size": 64.9}}}, {"quantity": "the energy of the fastest reaction's top on the layer with one molecule missing, from the reactants, in eV", "methods_and_checks": ["Plane-wave PAW DFT on slabs in the DFT code. Learned potentials proposed the structures, r²SCAN+rVV10 converged them, and any other method is a single point on those. Energies have no zero-point terms. Each member has the fastest of its searched reactions, by transition-state theory at 250 °C and 10 Pa, so the sort can change along the series. A product can fall back until its by-product leaves, or until a further step uses it up, which is assumed to take a second. An H atom that splits off an arriving molecule on a metal is assumed not to return. The layer is one packing in a small periodic cell, on an ideal slab, and a missing molecule repeats in every cell. A real layer has a range of gaps, and boundaries and dirt, and can spread aside to make room. A co-reactant can also change it, as by hydrolysing a silane's remaining ligands. So these numbers don't say whether a real film grows. No barrier in a layer has been checked against a measurement. Forty cases on layers were searched again, from another seed and with twice the effort. In r²SCAN+rVV10, 76 bound states moved by 0.06 eV on average (5% of the binding), and three were lower by 0.2 to 0.9 eV. 126 reactions' tops moved by 0.15 eV (13% of their mean distance from the gas's level): 12 were lower by 0.2 to 1.3 eV, and 14 higher by 0.2 to 1.0. So the fastest rate at 250 °C moved over a hundredfold on 17 of 75 faces. Both searches share their potentials and their rules for sites, and can miss the same path. These are calculated steps on ideal slabs, and no forecast of whether or where a film grows, even where the methods agree. A rule that we built on such steps called 22 of 50 published cases of selective deposition rightly (44%), where always saying “no selectivity” gets 25."], "members": [{"member": "Hf(NMe₂)₄ [tetrakis(dimethylamido)hafnium]", "note": "Hf(NMe₂)₄ → C₈H₂₃HfN₄* + H*, by C–H scission. Somewhere on its path inhibitors have moved across the face, with no barrier calculated for that.", "r²SCAN+rVV10": -0.67, "rev-vdW-DF2": -0.47, "optB88-vdW": -0.79}, {"member": "HfCl₄ [hafnium tetrachloride]", "note": "HfCl₄ → HfCl₃* + Cl*.", "r²SCAN+rVV10": -1.19, "rev-vdW-DF2": -0.7, "optB88-vdW": -0.8}, {"member": "HfCp(NMe₂)₃ [(cyclopentadienyl)tris(dimethylamido)hafnium]", "note": "HfCp(NMe₂)₃ → C₁₁H₂₂HfN₃* + H*, by C–H scission. Somewhere on its path inhibitors have moved across the face, with no barrier calculated for that.", "r²SCAN+rVV10": -0.76, "rev-vdW-DF2": -0.58, "optB88-vdW": -0.99}, {"member": "Ru(EtCp)₂ [bis(ethylcyclopentadienyl)ruthenium]", "note": "Ru(EtCp)₂ → C₁₄H₁₇Ru* + H*, by C–H scission. Somewhere on its path inhibitors have moved across the face, with no barrier calculated for that.", "r²SCAN+rVV10": 0.04, "rev-vdW-DF2": 0.3, "optB88-vdW": -0.01}, {"member": "Ru(tmm)(CO)₃ [tricarbonyl(trimethylenemethane)ruthenium]", "note": "Ru(tmm)(CO)₃ → Ru(tmm)(CO)₂* + CO*. Somewhere on its path inhibitors have moved across the face, with no barrier calculated for that.", "r²SCAN+rVV10": -0.8, "rev-vdW-DF2": -0.14, "optB88-vdW": -0.19}, {"member": "RuO₄ [ruthenium tetroxide]", "note": "RuO₄ → RuO₃* + O*. Somewhere on its path inhibitors have moved across the face, with no barrier calculated for that.", "r²SCAN+rVV10": -2.95, "rev-vdW-DF2": -1.87, "optB88-vdW": -2.02}], "agreement": {"margin": 0.1, "all methods": {"on_each_member's_sign": {"agree": 5, "disagree": 0, "too_close_to_tell": 1}, "on_each_pair's_order": {"agree": 10, "disagree": 2, "too_close_to_tell": 3}}, "rev-vdW-DF2 against r²SCAN+rVV10": {"on_each_member's_sign": {"agree": 5, "disagree": 0, "too_close_to_tell": 1}, "on_each_pair's_order": {"agree": 12, "disagree": 1, "too_close_to_tell": 2}, "mean_difference": 0.478, "mean_absolute_difference_as_percent_of_the_mean_size": 44.8, "mean_absolute_difference_in_changes_between_members_as_percent_of_their_mean_size": 36.9}, "optB88-vdW against r²SCAN+rVV10": {"on_each_member's_sign": {"agree": 5, "disagree": 0, "too_close_to_tell": 1}, "on_each_pair's_order": {"agree": 10, "disagree": 2, "too_close_to_tell": 3}, "mean_difference": 0.255, "mean_absolute_difference_as_percent_of_the_mean_size": 36.3, "mean_absolute_difference_in_changes_between_members_as_percent_of_their_mean_size": 50.9}}}]}